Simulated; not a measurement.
{"material": "I4/mmm Bi₂O₂Se(103) on Imma MgB₇(010)", "family": "junctions of semiconductors and insulators", "design": {"substrate": "MgB7", "film": "Bi2O2Se", "fit": 1}, "method": "One abrupt interface between two stoichiometric slabs in vacuum, at 0 K, with the film strained to the substrate. Indices are on the axes of each space group's standard setting. Each crystal was relaxed beforehand in r²SCAN+rVV10 in VASP. The learned potential PET-MAD ranked its faces and endings, and with D3 chose the arrangement, and but for magnetic metals and some other magnets set the film's thinning and inner displacements and each slab's far face, which DFT holds as they are. r²SCAN+rVV10 in our DFT code (PAW, 480 eV, dipole correction) relaxed up to 6 Å on each side of the interface, and the same atoms of each slab alone, for up to three pairs of endings. The values are those of the pair with the highest work of separation less the cost of its two cuts, which is the potential's less what the bare slabs gain in DFT. Band edges are those of the unstrained bulk crystals in HSE06, plus any spin–orbit shift, lined up by the atoms' potentials in each slab's middle, and followed to the interface along any field there. The spin–orbit shifts of Bi₂O₂Se are HSE06's own, on that build. They're how far the whole zone's edges move, against the mean potential, when the coupling is turned on.", "check_against_measurements": {"summary": "The valence offsets were compared with published measurements on 103 pairs, whatever face was measured, and the conduction offsets on 40, many of them derived from measured gaps. They were 0.91 and 0.93 eV off (root mean square). Half of the valence offsets were within 0.38 eV, but 19 missed by over 1 eV, and the worst by 3.9 eV. Sorted afterwards, those with a face that is said to be made neutral by a partly filled plane, or with a warning of a field, did no better than predicting no change, and those with a gap of over 6 eV were about 1.2 eV off. The work and the dipole are unchecked. About a fifth of the library was added after this comparison: most of its magnets, ordered alloys and semimetals, every crystal of over 24 atoms, and those with Pr, Nd or a noble gas.", "properties": {"valence offset": {"bar": "missed, with a mean error in a change of 0.92 eV, against a bar of 0.35 and 1.76 for predicting no change", "least_change_taken_as_resolved": "0.95 eV"}, "conduction offset": {"bar": "missed, with a mean error in a change of 0.70 eV, against a bar of 0.35 and 1.42 for predicting no change", "least_change_taken_as_resolved": "0.95 eV"}}}, "known_limit": "Our DFT code often warns that a k-mesh, which is shifted off Γ, lacks the crystal's symmetry. For 107 bulk crystals with that warning, the HSE06 gaps were within 0.1 eV of VASP's. Its effect on the slabs is untested.", "warnings": ["Only those faces of MgB₇ that have small cells were tried, so it may have one of lower energy.", "Nothing tests how far the two crystals would react in time, or whether this interface could be grown. Other faces, endings or oxygen contents can give very different values."], "caution": "Some of these results are doubtful; see the notes after them.", "substrate": {"formula": "MgB7", "space_group": "Imma", "lattice_lengths_A": [5.954, 10.416, 8.092], "face": "(010)", "cells_in_the_ending": 1, "outer_planes_before_relaxing": "Mg₂, B₄ at 1.0 Å, B₁₀ at 1.8 Å (the cut goes through a plane of Mg₄, and leaves it partly filled, with Mg₂)", "on_the_relaxed_bare_face": "each element's outermost atom lies at a depth of 0.0 Å for Mg and 1.5 Å for B", "hse06_gap_eV": 2.15, "r2scan_rvv10_gap_without_spin_orbit_coupling_eV": 1.67, "spin_orbit_coupling_included": false, "bare_ionisation_energy_eV": 4.62, "bare_electron_affinity_eV": 2.47}, "film": {"formula": "Bi2O2Se", "space_group": "I4/mmm", "lattice_lengths_A": [3.884, 3.884, 12.224], "face": "(103)", "cells_in_the_ending": 1, "outer_planes_before_relaxing": "O, BiSe at 0.6 Å, Bi at 0.9 Å, O at 1.4 Å", "on_the_relaxed_bare_face": "each element's outermost atom lies at a depth of 0.0 Å for O, 0.6 Å for Bi and 0.9 Å for Se", "note": "The lattice lengths are the unstrained crystal's, and the bare levels the strained film's.", "hse06_gap_eV": 0.86, "r2scan_rvv10_gap_without_spin_orbit_coupling_eV": 0.85, "spin_orbit_coupling_included": true, "bare_ionisation_energy_eV": 5.52, "bare_electron_affinity_eV": 4.66}, "fit": "3 cells of Bi₂O₂Se(103) on 2 of MgB₇(010), with [33-1] along [10-1], in 96.4 Å² and 376 atoms; the film is strained by +2.2% and −4.2% in the plane and +2.3% along its normal", "values": {"valence_offset_eV": -0.2, "conduction_offset_eV": -1.49, "work_of_separation_J_per_m2": 2.31, "shortest_distance_across_A": 1.41, "interface_dipole_eV": 0.7, "alignment": "staggered (type II), with the lower conduction edge in Bi₂O₂Se and the higher valence edge in MgB₇"}, "standard_errors": {}, "definitions": {"valence_offset_eV": "The film's valence edge less the substrate's.", "conduction_offset_eV": "The film's conduction edge less the substrate's.", "work_of_separation_J_per_m2": "The energy to part the interface into two relaxed slabs, with the film still strained.", "shortest_distance_across_A": "The shortest distance between an atom of the substrate and one of the film.", "interface_dipole_eV": "How far joining raises the film's levels against the substrate's, from where a common vacuum level puts them."}, "search": ["the learned potential PET-MAD, with D3's dispersion, relaxed 32 placings, and has a work of separation of 2.31 J/m² for this one", "MgB₇ ends, before relaxing and in one cell of its face, in Mg₂, B₄ at 1.0 Å, B₁₀ at 1.8 Å (the cut goes through a plane of Mg₄, and leaves it partly filled, with Mg₂)", "Bi₂O₂Se ends, before relaxing and in one cell of its face, in O, BiSe at 0.6 Å, Bi at 0.9 Å, O at 1.4 Å"], "other_endings": [], "bonding": "shortest distance across 1.41 Å (O–B, the film's atom first); contacts within 1.17 times their covalent radii and 0.7 Å of both atoms' shortest: O–B 2.1 per nm² at 1.41–1.43 Å, O–Mg 2.1 per nm² at 1.92–2.07 Å, Se–B 1.0 per nm² at 2.31 Å, Se–Mg 3.1 per nm² at 2.43–2.53 Å, Bi–B 3.1 per nm² at 2.58–2.66 Å, Bi–Mg 3.1 per nm² at 2.82–3.07 Å", "structure": {"cell_A": [[5.954, 8.092, 0.0], [-5.954, 8.092, 0.0], [0.0, 0.0, 57.6]], "symbols": "Mg Mg B B B B B B B B B B B B B B B B B B B B B B B B B B B B Mg Mg Mg Mg B B B B B B B B B B B B B B B B B B B B B B B B B B B B Mg Mg Mg Mg B B B B B B B B B B B B B B B B B B B B B B B B B B B B Mg Mg Mg Mg B B B B B B B B B B B B B B B B B B B B B B B B B B B B Mg Mg Mg Mg B B B B B B B B B B B B B B B B B B B B B B B B B B B B Mg Mg Mg Mg B B B B B B B B B B B B B B B B B B B B B B B B B B B B Mg Mg Mg Mg B B B B B B B B B B B B B B B B B B B B B B B B B B B B Mg Mg Mg Mg B B B B B B B B B B B B B B B B B B B B B B B B B B B B Mg Mg O Bi Se Bi O O Bi Se Bi O O Bi Se Bi O O Bi Se Bi O O Bi Se Bi O O Bi Se Bi O O Bi Se Bi O O Bi Se Bi O O Bi Se Bi O O Bi Se Bi O O Bi Se Bi O O Bi Se Bi O O Bi Se Bi O O Bi Se Bi O O Bi Se Bi O O Bi Se Bi O O Bi Se Bi O O Bi Se Bi O O Bi Se Bi O O Bi Se Bi O O Bi Se Bi O O Bi Se Bi O O Bi Se Bi O O Bi Se Bi O", "substrate_atoms": 256, "positions_from_the_learned_potential_A": [[-1.46, 10.08, 6.91], [-0.02, 5.22, 7.38], [3.0, 4.26, 7.9], [-0.01, 7.85, 7.83], [-3.0, 9.08, 8.28], [0.03, 3.06, 8.14], [-2.98, 10.76, 8.59], [0.03, 1.39, 8.58], [-1.5, 11.79, 8.71], [-4.5, 8.45, 8.68], [1.52, 3.7, 8.68], [-1.46, 8.44, 8.68], [3.91, 5.39, 8.89], [0.95, 6.78, 8.9], [2.05, 5.39, 8.87], [-0.94, 14.87, 8.91], [-3.9, 10.81, 10.18], [-0.93, 9.42, 10.18], [-2.04, 10.81, 10.2], [0.93, 1.33, 10.17], [1.52, 4.41, 10.34], [4.48, 7.73, 10.35], [-1.51, 12.5, 10.36], [1.47, 7.73, 10.35], [2.98, 5.47, 10.4], [0.0, 6.68, 10.41], [2.98, 7.17, 11.03], [0.0, 4.97, 11.03], [-2.98, 11.93, 11.25], [0.0, 0.2, 11.25], [1.49, 6.07, 12.11], [-1.49, 14.16, 12.11], [-2.98, 9.19, 12.11], [0.0, 2.95, 12.11], [0.0, 0.2, 12.98], [-2.98, 11.94, 12.98], [0.0, 4.98, 13.24], [2.98, 7.16, 13.24], [0.0, 6.67, 13.86], [2.98, 5.47, 13.86], [1.47, 7.73, 13.9], [-1.51, 12.5, 13.9], [4.48, 7.73, 13.9], [1.51, 4.41, 13.9], [0.93, 1.32, 14.05], [-2.05, 10.82, 14.05], [-0.93, 9.41, 14.05], [-3.9, 10.82, 14.05], [-0.93, 14.86, 15.38], [2.05, 5.37, 15.38], [0.93, 6.77, 15.38], [3.9, 5.37, 15.38], [-1.47, 8.45, 15.53], [1.51, 3.68, 15.53], [-4.48, 8.45, 15.53], [-1.51, 11.78, 15.53], [0.0, 1.43, 15.58], [-2.98, 10.71, 15.58], [0.0, 3.11, 16.19], [-2.98, 9.03, 16.19], [0.0, 7.89, 16.45], [2.98, 4.24, 16.45], [-1.49, 10.12, 17.32], [-4.47, 10.12, 17.32], [0.0, 5.14, 17.32], [2.98, 7.0, 17.32], [2.98, 4.24, 18.19], [0.0, 7.89, 18.19], [-2.98, 9.03, 18.45], [0.0, 3.11, 18.45], [-2.98, 10.71, 19.06], [0.0, 1.43, 19.06], [-1.51, 11.78, 19.11], [-4.48, 8.45, 19.11], [1.51, 3.68, 19.11], [-1.47, 8.45, 19.11], [3.9, 5.37, 19.26], [0.93, 6.77, 19.26], [2.05, 5.37, 19.26], [-0.93, 14.86, 19.26], [-3.9, 10.82, 20.59], [-0.93, 9.41, 20.59], [-2.05, 10.82, 20.59], [0.93, 1.32, 20.59], [1.51, 4.41, 20.74], [4.48, 7.73, 20.74], [-1.51, 12.5, 20.74], [1.47, 7.73, 20.74], [2.98, 5.47, 20.79], [0.0, 6.67, 20.79], [2.98, 7.16, 21.4], [0.0, 4.98, 21.4], [-2.98, 11.94, 21.66], [0.0, 0.2, 21.66], [1.49, 6.07, 22.53], [-1.49, 14.16, 22.53], [-2.98, 9.19, 22.53], [0.0, 2.95, 22.53], [0.0, 0.21, 23.39], [-2.99, 11.94, 23.39], [-0.01, 4.96, 23.61], [2.98, 7.17, 23.59], [0.0, 6.67, 24.24], [2.97, 5.47, 24.21], [1.48, 7.74, 24.27], [-1.51, 12.51, 24.3], [4.49, 7.74, 24.29], [1.49, 4.4, 24.29], [0.93, 1.33, 24.48], [-2.05, 10.84, 24.47], [-0.93, 9.42, 24.44], [-3.92, 10.83, 24.48], [-0.94, 14.86, 25.74], [2.02, 5.36, 25.69], [0.94, 6.76, 25.72], [3.92, 5.37, 25.72], [-1.45, 8.45, 25.9], [1.51, 3.7, 25.97], [-4.51, 8.45, 25.95], [-1.52, 11.81, 25.97], [-0.01, 1.41, 26.02], [-2.96, 10.79, 26.02], [-0.05, 3.05, 26.58], [-2.95, 9.12, 26.31], [0.01, 7.87, 26.8], [2.95, 4.35, 26.83], [-4.2, 10.2, 27.85], [2.93, 6.91, 27.13], [-1.46, 1.99, 6.91], [-0.02, 13.31, 7.38], [-2.96, 4.26, 7.9], [-0.01, 15.95, 7.83], [2.96, 9.08, 8.28], [0.03, 11.16, 8.14], [2.97, 10.76, 8.59], [0.03, 9.48, 8.58], [-1.5, 3.7, 8.71], [1.46, 8.45, 8.68], [1.52, 11.79, 8.68], [4.5, 8.44, 8.68], [-2.04, 5.39, 8.89], [0.95, 14.87, 8.9], [-3.9, 5.39, 8.87], [-0.94, 6.77, 8.91], [2.05, 10.81, 10.18], [-0.93, 1.33, 10.18], [3.91, 10.81, 10.2], [0.93, 9.42, 10.17], [1.52, 12.5, 10.34], [-1.47, 7.73, 10.35], [-1.51, 4.41, 10.36], [-4.48, 7.73, 10.35], [-2.98, 5.47, 10.4], [0.0, 14.77, 10.41], [-2.98, 7.17, 11.03], [0.0, 13.06, 11.03], [2.98, 11.93, 11.25], [0.0, 8.3, 11.25], [-4.47, 6.07, 12.11], [-1.49, 6.07, 12.11], [2.98, 9.19, 12.11], [0.0, 11.04, 12.11], [0.0, 8.29, 12.98], [2.98, 11.94, 12.98], [0.0, 13.07, 13.24], [-2.98, 7.16, 13.24], [0.0, 14.76, 13.86], [-2.98, 5.47, 13.86], [-4.48, 7.73, 13.9], [-1.51, 4.41, 13.9], [-1.47, 7.73, 13.9], [1.51, 12.5, 13.9], [0.93, 9.41, 14.05], [3.9, 10.82, 14.05], [-0.93, 1.32, 14.05], [2.05, 10.82, 14.05], [-0.93, 6.77, 15.38], [-3.9, 5.37, 15.38], [0.93, 14.86, 15.38], [-2.05, 5.37, 15.38], [4.48, 8.45, 15.53], [1.51, 11.78, 15.53], [1.47, 8.45, 15.53], [-1.51, 3.68, 15.53], [0.0, 9.52, 15.58], [2.98, 10.71, 15.58], [0.0, 11.21, 16.19], [2.98, 9.03, 16.19], [0.0, 15.99, 16.45], [-2.98, 4.24, 16.45], [-1.49, 2.02, 17.32], [1.49, 10.12, 17.32], [0.0, 13.24, 17.32], [-2.98, 7.0, 17.32], [-2.98, 4.24, 18.19], [0.0, 15.99, 18.19], [2.98, 9.03, 18.45], [0.0, 11.21, 18.45], [2.98, 10.71, 19.06], [0.0, 9.52, 19.06], [-1.51, 3.68, 19.11], [1.47, 8.45, 19.11], [1.51, 11.78, 19.11], [4.48, 8.45, 19.11], [-2.05, 5.37, 19.26], [0.93, 14.86, 19.26], [-3.9, 5.37, 19.26], [-0.93, 6.77, 19.26], [2.05, 10.82, 20.59], [-0.93, 1.32, 20.59], [3.9, 10.82, 20.59], [0.93, 9.41, 20.59], [1.51, 12.5, 20.74], [-1.47, 7.73, 20.74], [-1.51, 4.41, 20.74], [-4.48, 7.73, 20.74], [-2.98, 5.47, 20.79], [0.0, 14.76, 20.79], [-2.98, 7.16, 21.4], [0.0, 13.07, 21.4], [2.98, 11.94, 21.66], [0.0, 8.29, 21.66], [-4.47, 6.07, 22.53], [-1.49, 6.07, 22.53], [2.98, 9.19, 22.53], [0.0, 11.04, 22.53], [0.01, 8.3, 23.37], [2.98, 11.94, 23.4], [-0.0, 13.06, 23.62], [-2.98, 7.17, 23.61], [0.0, 14.77, 24.26], [-2.98, 5.47, 24.24], [-4.48, 7.73, 24.3], [-1.51, 4.41, 24.31], [-1.46, 7.72, 24.29], [1.5, 12.5, 24.32], [0.95, 9.42, 24.44], [3.9, 10.83, 24.5], [-0.93, 1.34, 24.47], [2.07, 10.83, 24.51], [-0.93, 6.76, 25.75], [-3.92, 5.37, 25.75], [0.93, 14.85, 25.77], [-2.03, 5.36, 25.74], [4.51, 8.47, 25.92], [1.53, 11.79, 26.01], [1.48, 8.45, 25.88], [-1.52, 3.69, 25.96], [-0.02, 9.49, 25.97], [3.0, 10.77, 26.1], [-0.01, 11.16, 26.33], [3.05, 9.11, 26.6], [-0.01, 15.95, 26.86], [-2.97, 4.33, 26.85], [1.25, 9.75, 27.84], [-2.96, 6.99, 27.2], [-2.64, 12.23, 50.69], [3.32, 6.29, 50.08], [1.41, 8.7, 49.83], [1.0, 3.17, 49.82], [1.37, 5.41, 49.27], [3.4, 6.56, 47.86], [3.44, 8.8, 47.35], [-2.42, 11.33, 47.24], [1.4, 5.68, 47.02], [1.44, 7.89, 46.44], [3.44, 9.16, 45.03], [1.46, 3.31, 44.39], [3.44, 5.79, 44.31], [1.46, 8.22, 44.21], [1.46, 10.49, 43.58], [1.46, 3.64, 42.15], [1.46, 5.88, 41.52], [3.44, 8.36, 41.43], [-2.51, 10.79, 41.34], [3.44, 4.96, 40.71], [1.46, 6.21, 39.27], [1.46, 8.45, 38.64], [1.46, 2.83, 38.55], [3.44, 5.27, 38.46], [3.44, 7.53, 37.83], [1.46, 8.78, 36.4], [-2.51, 11.02, 35.77], [1.46, 5.4, 35.68], [3.44, 7.83, 35.59], [3.44, 10.1, 34.96], [-2.49, 11.32, 33.53], [3.3, 5.7, 32.74], [1.46, 7.94, 32.79], [3.47, 10.37, 32.74], [1.45, 4.6, 32.13], [3.63, 5.85, 30.55], [3.94, 8.68, 29.15], [1.57, 10.66, 30.08], [1.96, 5.01, 29.27], [0.26, 7.97, 28.2], [1.33, 12.23, 50.69], [-4.62, 6.29, 50.08], [5.38, 8.7, 49.83], [-0.99, 11.27, 49.82], [-0.62, 13.5, 49.27], [-4.54, 6.56, 47.86], [-4.5, 8.8, 47.35], [1.55, 11.33, 47.24], [-0.58, 13.77, 47.02], [5.41, 7.89, 46.44], [-4.5, 9.16, 45.03], [-0.53, 11.4, 44.39], [1.46, 13.88, 44.31], [5.43, 8.22, 44.21], [-0.53, 2.39, 43.58], [-0.53, 11.73, 42.15], [-0.53, 13.97, 41.52], [-4.5, 8.36, 41.43], [1.46, 10.79, 41.34], [1.46, 13.05, 40.71], [-0.53, 14.3, 39.27], [5.43, 8.45, 38.64], [-0.53, 10.93, 38.55], [1.46, 13.36, 38.46], [-4.5, 7.53, 37.83], [5.43, 8.78, 36.4], [1.46, 11.02, 35.77], [-0.53, 13.49, 35.68], [-4.5, 7.83, 35.59], [1.46, 2.01, 34.96], [1.41, 11.25, 33.52], [1.54, 13.45, 32.95], [5.49, 7.96, 32.71], [1.49, 2.49, 32.76], [-0.46, 12.53, 31.99], [1.3, 13.96, 30.55], [-4.51, 7.97, 30.43], [-0.4, 3.01, 28.79], [-0.52, 12.86, 29.87], [-0.07, 15.86, 28.28], [-0.66, 4.13, 50.69], [-0.65, 6.29, 50.08], [-2.56, 8.7, 49.83], [2.98, 11.27, 49.82], [-2.6, 5.41, 49.27], [-0.57, 6.56, 47.86], [-0.53, 8.8, 47.35], [-0.44, 3.24, 47.24], [-2.57, 5.68, 47.02], [-2.53, 7.89, 46.44], [-0.53, 9.16, 45.03], [3.44, 11.4, 44.39], [-0.53, 5.79, 44.31], [-2.51, 8.22, 44.21], [-2.51, 10.49, 43.58], [-2.51, 3.64, 42.15], [-2.51, 5.88, 41.52], [-0.53, 8.36, 41.43], [-0.53, 2.7, 41.34], [-0.53, 4.96, 40.71], [-2.51, 6.21, 39.27], [-2.51, 8.45, 38.64], [3.44, 10.93, 38.55], [-0.53, 5.27, 38.46], [-0.53, 7.53, 37.83], [-2.51, 8.78, 36.4], [-0.53, 2.93, 35.77], [-2.51, 5.4, 35.68], [-0.53, 7.83, 35.59], [-0.53, 10.1, 34.96], [-0.51, 3.23, 33.5], [-0.54, 5.48, 32.7], [-2.66, 7.89, 32.56], [-0.56, 10.43, 32.76], [-2.54, 4.47, 32.23], [-0.53, 5.94, 30.54], [-0.87, 7.94, 30.09], [-2.65, 10.7, 29.91], [-2.61, 4.64, 29.33], [-2.69, 7.27, 29.08]], "relaxed_positions_A": [[-1.46, 10.08, 6.91], [-0.02, 5.22, 7.38], [3.0, 4.26, 7.9], [-0.01, 7.85, 7.83], [-3.0, 9.08, 8.28], [0.03, 3.06, 8.14], [-2.98, 10.76, 8.59], [0.03, 1.39, 8.58], [-1.5, 11.79, 8.71], [-4.5, 8.45, 8.68], [1.52, 3.7, 8.68], [-1.46, 8.44, 8.68], [3.91, 5.39, 8.89], [0.95, 6.78, 8.9], [2.05, 5.39, 8.87], [-0.94, 14.87, 8.91], [-3.9, 10.81, 10.18], [-0.93, 9.42, 10.18], [-2.04, 10.81, 10.2], [0.93, 1.33, 10.17], [1.52, 4.41, 10.34], [4.48, 7.73, 10.35], [-1.51, 12.5, 10.36], [1.47, 7.73, 10.35], [2.98, 5.47, 10.4], [0.0, 6.68, 10.41], [2.98, 7.17, 11.03], [0.0, 4.97, 11.03], [-2.98, 11.93, 11.25], [0.0, 0.2, 11.25], [1.49, 6.07, 12.11], [-1.49, 14.16, 12.11], [-2.98, 9.19, 12.11], [0.0, 2.95, 12.11], [0.0, 0.2, 12.98], [-2.98, 11.94, 12.98], [0.0, 4.98, 13.24], [2.98, 7.16, 13.24], [0.0, 6.67, 13.86], [2.98, 5.47, 13.86], [1.47, 7.73, 13.9], [-1.51, 12.5, 13.9], [4.48, 7.73, 13.9], [1.51, 4.41, 13.9], [0.93, 1.32, 14.05], [-2.05, 10.82, 14.05], [-0.93, 9.41, 14.05], [-3.9, 10.82, 14.05], [-0.93, 14.86, 15.38], [2.05, 5.37, 15.38], [0.93, 6.77, 15.38], [3.9, 5.37, 15.38], [-1.47, 8.45, 15.53], [1.51, 3.68, 15.53], [-4.48, 8.45, 15.53], [-1.51, 11.78, 15.53], [0.0, 1.43, 15.58], [-2.98, 10.71, 15.58], [0.0, 3.11, 16.19], [-2.98, 9.03, 16.19], [0.0, 7.89, 16.45], [2.98, 4.24, 16.45], [-1.49, 10.12, 17.32], [-4.47, 10.12, 17.32], [0.0, 5.14, 17.32], [2.98, 7.0, 17.32], [2.98, 4.24, 18.19], [0.0, 7.89, 18.19], [-2.98, 9.03, 18.45], [0.0, 3.11, 18.45], [-2.98, 10.71, 19.06], [0.0, 1.43, 19.06], [-1.51, 11.78, 19.11], [-4.48, 8.45, 19.11], [1.51, 3.68, 19.11], [-1.47, 8.45, 19.11], [3.9, 5.37, 19.26], [0.93, 6.77, 19.26], [2.05, 5.37, 19.26], [-0.93, 14.86, 19.26], [-3.9, 10.82, 20.59], [-0.93, 9.41, 20.59], [-2.05, 10.82, 20.59], [0.93, 1.32, 20.59], [1.51, 4.41, 20.74], [4.48, 7.73, 20.74], [-1.51, 12.5, 20.74], [1.47, 7.73, 20.74], [2.98, 5.47, 20.79], [0.0, 6.67, 20.79], [2.98, 7.16, 21.4], [0.0, 4.98, 21.4], [-2.98, 11.94, 21.66], [0.0, 0.2, 21.66], [1.49, 6.07, 22.53], [-1.49, 14.16, 22.53], [-2.98, 9.19, 22.53], [0.0, 2.95, 22.53], [0.01, 0.23, 23.42], [-2.99, 11.91, 23.41], [-0.0, 4.98, 23.64], [2.98, 7.17, 23.64], [0.01, 6.68, 24.26], [2.97, 5.46, 24.24], [1.48, 7.74, 24.31], [-1.51, 12.51, 24.31], [4.5, 7.75, 24.32], [1.49, 4.4, 24.32], [0.92, 1.34, 24.54], [-2.05, 10.83, 24.51], [-0.93, 9.43, 24.48], [-3.93, 10.83, 24.53], [-0.93, 14.86, 25.76], [2.02, 5.36, 25.73], [0.92, 6.77, 25.76], [3.93, 5.37, 25.72], [-1.45, 8.47, 25.93], [1.48, 3.71, 26.02], [-4.55, 8.46, 26.02], [-1.51, 11.81, 25.98], [-0.02, 1.41, 26.09], [-2.95, 10.8, 26.05], [-0.04, 3.03, 26.65], [-2.97, 9.14, 26.33], [-0.01, 7.87, 26.84], [2.98, 4.34, 26.84], [-4.09, 10.52, 28.02], [3.0, 6.96, 27.04], [-1.46, 1.99, 6.91], [-0.02, 13.31, 7.38], [-2.96, 4.26, 7.9], [-0.01, 15.95, 7.83], [2.96, 9.08, 8.28], [0.03, 11.16, 8.14], [2.97, 10.76, 8.59], [0.03, 9.48, 8.58], [-1.5, 3.7, 8.71], [1.46, 8.45, 8.68], [1.52, 11.79, 8.68], [4.5, 8.44, 8.68], [-2.04, 5.39, 8.89], [0.95, 14.87, 8.9], [-3.9, 5.39, 8.87], [-0.94, 6.77, 8.91], [2.05, 10.81, 10.18], [-0.93, 1.33, 10.18], [3.91, 10.81, 10.2], [0.93, 9.42, 10.17], [1.52, 12.5, 10.34], [-1.47, 7.73, 10.35], [-1.51, 4.41, 10.36], [-4.48, 7.73, 10.35], [-2.98, 5.47, 10.4], [0.0, 14.77, 10.41], [-2.98, 7.17, 11.03], [0.0, 13.06, 11.03], [2.98, 11.93, 11.25], [0.0, 8.3, 11.25], [-4.47, 6.07, 12.11], [-1.49, 6.07, 12.11], [2.98, 9.19, 12.11], [0.0, 11.04, 12.11], [0.0, 8.29, 12.98], [2.98, 11.94, 12.98], [0.0, 13.07, 13.24], [-2.98, 7.16, 13.24], [0.0, 14.76, 13.86], [-2.98, 5.47, 13.86], [-4.48, 7.73, 13.9], [-1.51, 4.41, 13.9], [-1.47, 7.73, 13.9], [1.51, 12.5, 13.9], [0.93, 9.41, 14.05], [3.9, 10.82, 14.05], [-0.93, 1.32, 14.05], [2.05, 10.82, 14.05], [-0.93, 6.77, 15.38], [-3.9, 5.37, 15.38], [0.93, 14.86, 15.38], [-2.05, 5.37, 15.38], [4.48, 8.45, 15.53], [1.51, 11.78, 15.53], [1.47, 8.45, 15.53], [-1.51, 3.68, 15.53], [0.0, 9.52, 15.58], [2.98, 10.71, 15.58], [0.0, 11.21, 16.19], [2.98, 9.03, 16.19], [0.0, 15.99, 16.45], [-2.98, 4.24, 16.45], [-1.49, 2.02, 17.32], [1.49, 10.12, 17.32], [0.0, 13.24, 17.32], [-2.98, 7.0, 17.32], [-2.98, 4.24, 18.19], [0.0, 15.99, 18.19], [2.98, 9.03, 18.45], [0.0, 11.21, 18.45], [2.98, 10.71, 19.06], [0.0, 9.52, 19.06], [-1.51, 3.68, 19.11], [1.47, 8.45, 19.11], [1.51, 11.78, 19.11], [4.48, 8.45, 19.11], [-2.05, 5.37, 19.26], [0.93, 14.86, 19.26], [-3.9, 5.37, 19.26], [-0.93, 6.77, 19.26], [2.05, 10.82, 20.59], [-0.93, 1.32, 20.59], [3.9, 10.82, 20.59], [0.93, 9.41, 20.59], [1.51, 12.5, 20.74], [-1.47, 7.73, 20.74], [-1.51, 4.41, 20.74], [-4.48, 7.73, 20.74], [-2.98, 5.47, 20.79], [0.0, 14.76, 20.79], [-2.98, 7.16, 21.4], [0.0, 13.07, 21.4], [2.98, 11.94, 21.66], [0.0, 8.29, 21.66], [-4.47, 6.07, 22.53], [-1.49, 6.07, 22.53], [2.98, 9.19, 22.53], [0.0, 11.04, 22.53], [0.01, 8.33, 23.4], [2.98, 11.93, 23.42], [0.0, 13.07, 23.65], [-2.98, 7.17, 23.66], [0.0, 14.77, 24.27], [-2.97, 5.46, 24.26], [-4.48, 7.74, 24.35], [-1.5, 4.4, 24.33], [-1.46, 7.73, 24.31], [1.51, 12.5, 24.34], [0.95, 9.43, 24.49], [3.92, 10.83, 24.52], [-0.92, 1.34, 24.51], [2.07, 10.83, 24.54], [-0.93, 6.76, 25.77], [-3.92, 5.37, 25.77], [0.92, 14.85, 25.8], [-2.02, 5.36, 25.76], [4.5, 8.48, 25.95], [1.55, 11.8, 26.03], [1.47, 8.46, 25.93], [-1.49, 3.68, 26.0], [-0.02, 9.48, 26.01], [3.01, 10.75, 26.12], [0.0, 11.16, 26.33], [3.03, 9.12, 26.65], [-0.04, 15.94, 26.91], [-2.95, 4.32, 26.87], [1.2, 9.73, 27.9], [-2.96, 6.97, 27.18], [-2.71, 12.07, 50.7], [3.25, 6.13, 50.1], [1.34, 8.54, 49.84], [0.93, 3.02, 49.84], [1.3, 5.26, 49.29], [3.33, 6.41, 47.88], [3.37, 8.65, 47.36], [-2.49, 11.18, 47.25], [1.33, 5.52, 47.04], [1.37, 7.74, 46.45], [3.37, 9.01, 45.04], [1.39, 3.16, 44.41], [3.37, 5.63, 44.32], [1.39, 8.07, 44.23], [1.39, 10.33, 43.6], [1.39, 3.49, 42.17], [1.39, 5.73, 41.53], [3.37, 8.2, 41.45], [-2.58, 10.64, 41.35], [3.37, 4.81, 40.72], [1.39, 6.06, 39.29], [1.39, 8.3, 38.66], [1.39, 2.68, 38.57], [3.37, 5.11, 38.48], [3.37, 7.38, 37.85], [1.39, 8.62, 36.41], [-2.58, 10.86, 35.78], [1.39, 5.25, 35.69], [3.37, 7.68, 35.6], [3.37, 9.95, 34.97], [-2.56, 11.16, 33.55], [3.2, 5.45, 32.73], [1.4, 7.77, 32.84], [3.37, 10.2, 32.76], [1.37, 4.42, 32.18], [3.54, 5.58, 30.56], [3.87, 8.74, 29.14], [1.49, 10.51, 30.18], [1.94, 5.31, 29.07], [0.17, 7.98, 28.24], [1.26, 12.07, 50.7], [-4.69, 6.13, 50.1], [5.31, 8.54, 49.84], [-1.06, 11.11, 49.84], [-0.69, 13.35, 49.29], [-4.61, 6.41, 47.88], [-4.57, 8.65, 47.36], [1.48, 11.18, 47.25], [-0.65, 13.62, 47.04], [5.34, 7.74, 46.45], [-4.57, 9.01, 45.04], [-0.6, 11.25, 44.41], [1.39, 13.73, 44.32], [5.36, 8.07, 44.23], [-0.6, 2.24, 43.6], [-0.6, 11.58, 42.17], [-0.6, 13.82, 41.53], [-4.57, 8.2, 41.45], [1.39, 10.64, 41.35], [1.39, 12.9, 40.72], [-0.6, 14.15, 39.29], [5.36, 8.3, 38.66], [-0.6, 10.77, 38.57], [1.39, 13.2, 38.48], [-4.57, 7.38, 37.85], [5.35, 8.62, 36.41], [1.39, 10.86, 35.78], [-0.6, 13.34, 35.69], [-4.57, 7.68, 35.6], [1.39, 1.85, 34.97], [1.33, 11.09, 33.55], [1.42, 13.3, 32.88], [5.44, 7.8, 32.68], [1.41, 2.3, 32.76], [-0.53, 12.34, 31.98], [1.21, 13.81, 30.55], [-4.58, 7.81, 30.38], [-0.43, 2.9, 28.92], [-0.67, 12.61, 29.85], [-0.17, 15.78, 28.32], [-0.73, 3.98, 50.7], [-0.72, 6.13, 50.1], [-2.63, 8.54, 49.84], [2.91, 11.11, 49.84], [-2.67, 5.26, 49.29], [-0.64, 6.41, 47.88], [-0.6, 8.65, 47.36], [-0.51, 3.08, 47.25], [-2.64, 5.52, 47.04], [-2.6, 7.74, 46.45], [-0.6, 9.01, 45.04], [3.37, 11.25, 44.41], [-0.6, 5.63, 44.32], [-2.58, 8.07, 44.23], [-2.58, 10.33, 43.6], [-2.58, 3.49, 42.17], [-2.58, 5.73, 41.53], [-0.6, 8.2, 41.45], [-0.6, 2.54, 41.35], [-0.6, 4.81, 40.72], [-2.58, 6.06, 39.29], [-2.58, 8.3, 38.66], [3.37, 10.77, 38.57], [-0.6, 5.11, 38.48], [-0.6, 7.38, 37.85], [-2.58, 8.62, 36.41], [-0.6, 2.77, 35.78], [-2.58, 5.25, 35.69], [-0.6, 7.68, 35.6], [-0.6, 9.95, 34.97], [-0.58, 3.05, 33.53], [-0.64, 5.31, 32.73], [-2.73, 7.73, 32.64], [-0.63, 10.25, 32.77], [-2.63, 4.29, 32.28], [-0.67, 5.73, 30.59], [-0.89, 7.81, 30.17], [-2.48, 10.36, 29.96], [-2.66, 4.61, 29.42], [-2.71, 7.1, 29.08]], "largest_force_eV_per_A": 0.07}, "notes_on_the_results": {"warnings": ["Alone, the slab of MgB₇ has states deep in its gap, as a face that isn't fully reconstructed does. Its bare levels, the dipole and the work may therefore be far from a real surface's, and so may the line-up where the crystals hardly bond.", "The joined cell has next to no gap in r²SCAN, so the offsets depend on how the states there are filled.", "The joined cell has rearranged, moving an atom of O in Bi₂O₂Se by 1.8 Å, and another search could end elsewhere.", "The crystals have begun to react or mix, and the values include that. These atoms have lost at least half of their shortest bonds to their own crystal, and are bonded to the other: 2 Bi of Bi₂O₂Se (from O to B) and 1 O of Bi₂O₂Se (from Bi to B).", "Alone, the slab of MgB₇ has rearranged, moving an atom of Mg by 1.7 Å. Its bare levels are that slab's, and the work is measured against it.", "The comparison with measurements had no search of the whole zone, and took every spin–orbit shift from r²SCAN, so it doesn't test how the edges of Bi₂O₂Se are found here."]}, "run_times": ["structure search with the learned potential PET-MAD and D3 (376 atoms): 1,316 s on 16 vCPUs (AMD EPYC).", "r²SCAN+rVV10 potentials and edges of a bulk crystal in our DFT code, 2 runs (5 to 32 atoms): 5 to 11 s each on 16 vCPUs (AMD EPYC, Intel Xeon).", "HSE06 band edges of a bulk crystal in our DFT code, 2 runs (5 to 32 atoms): 6 to 22 s each on 16 vCPUs (AMD EPYC, Intel Xeon).", "r²SCAN+rVV10 relaxation of a slab in our DFT code, 3 runs (120 to 376 atoms): 138 to 3,181 s each on 16 vCPUs (AMD EPYC, Intel Xeon).", "r²SCAN+rVV10 single point of a slab in our DFT code, 3 runs (120 to 376 atoms): 55 to 465 s each on 16 vCPUs (AMD EPYC, Intel Xeon).", "HSE06 band edges of MgB₇, at listed points and over the zone, in our DFT code (32 atoms): 12 s on 16 vCPUs (Intel Xeon).", "HSE06 band edges of Bi₂O₂Se, at listed points and over the zone, in our DFT code (5 atoms): 14 s on 16 vCPUs (AMD EPYC).", "HSE06 band edges of Bi₂O₂Se over the zone, without and with spin–orbit coupling, each started from r²SCAN, in our DFT code (5 atoms): 34 s on 16 vCPUs (Intel Xeon)."]}